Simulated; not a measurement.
{"material": "P-3m1 SrZn₂P₂(0001) on Fddd RuGa₂(001)", "family": "junctions of semiconductors and insulators", "design": {"substrate": "RuGa2", "film": "SrZn2P2", "fit": 1}, "method": "One abrupt interface between two stoichiometric slabs in vacuum, at 0 K, with the film strained to the substrate. Indices are on the axes of each space group's standard setting. Each crystal was relaxed beforehand in r²SCAN+rVV10 in VASP. The learned potential PET-MAD ranked its faces and endings, and with D3 chose the arrangement, and but for magnetic metals and some other magnets set the film's thinning and inner displacements and each slab's far face, which DFT holds as they are. r²SCAN+rVV10 in our DFT code (PAW, 480 eV, dipole correction) relaxed up to 6 Å on each side of the interface, and the same atoms of each slab alone, for up to three pairs of endings. The values are those of the pair with the highest work of separation less the cost of its two cuts, which is the potential's less what the bare slabs gain in DFT. Band edges are those of the unstrained bulk crystals in HSE06, plus any spin–orbit shift from r²SCAN in VASP, lined up by the atoms' potentials in each slab's middle, and followed to the interface along any field there.", "check_against_measurements": {"summary": "The valence offsets were compared with published measurements on 103 pairs, whatever face was measured, and the conduction offsets on 40, many of them derived from measured gaps. They were 0.91 and 0.93 eV off (root mean square). Half of the valence offsets were within 0.38 eV, but 19 missed by over 1 eV, and the worst by 3.9 eV. Sorted afterwards, those with a face that is said to be made neutral by a partly filled plane, or with a warning of a field, did no better than predicting no change, and those with a gap of over 6 eV were about 1.2 eV off. The work and the dipole are unchecked. About a fifth of the library was added after this comparison: most of its magnets, ordered alloys and semimetals, every crystal of over 24 atoms, and those with Pr, Nd or a noble gas.", "properties": {"valence offset": {"bar": "missed, with a mean error in a change of 0.92 eV, against a bar of 0.35 and 1.76 for predicting no change", "least_change_taken_as_resolved": "0.95 eV"}, "conduction offset": {"bar": "missed, with a mean error in a change of 0.70 eV, against a bar of 0.35 and 1.42 for predicting no change", "least_change_taken_as_resolved": "0.95 eV"}}}, "warnings": ["Nothing tests how far the two crystals would react in time, or whether this interface could be grown. Other faces, endings or oxygen contents can give very different values."], "caution": "Some of these results are doubtful; see the notes after them.", "substrate": {"formula": "RuGa2", "space_group": "Fddd", "lattice_lengths_A": [4.714, 8.158, 8.668], "face": "(001)", "cells_in_the_ending": 1, "outer_planes_before_relaxing": "RuGa₂, RuGa₂ at 2.2 Å", "on_the_relaxed_bare_face": "each element's outermost atom lies at a depth of 0.0 Å for Ga and 0.2 Å for Ru", "hse06_gap_eV": 0.59, "r2scan_rvv10_gap_without_spin_orbit_coupling_eV": 0.28, "spin_orbit_coupling_included": true, "bare_ionisation_energy_eV": 4.25, "bare_electron_affinity_eV": 3.66}, "film": {"formula": "SrZn2P2", "space_group": "P-3m1", "lattice_lengths_A": [4.068, 4.068, 7.079], "face": "(0001)", "cells_in_the_ending": 1, "outer_planes_before_relaxing": "Zn, P at 0.7 Å, Sr at 2.6 Å", "on_the_relaxed_bare_face": "each element's outermost atom lies at a depth of 0.0 Å for Zn, 0.3 Å for P and 2.4 Å for Sr", "note": "The lattice lengths are the unstrained crystal's, and the bare levels the strained film's.", "hse06_gap_eV": 1.45, "r2scan_rvv10_gap_without_spin_orbit_coupling_eV": 1.05, "spin_orbit_coupling_included": true, "bare_ionisation_energy_eV": 5.0, "bare_electron_affinity_eV": 3.56}, "fit": "4 cells of SrZn₂P₂(0001) on 3 of RuGa₂(001), with [2-1-10] along [010], in 57.7 Å² and 179 atoms; the film is strained by +0.4% and +0.3% in the plane and −0.1% along its normal", "values": {"valence_offset_eV": -0.93, "conduction_offset_eV": -0.08, "work_of_separation_J_per_m2": 1.45, "shortest_distance_across_A": 2.48, "interface_dipole_eV": -0.18, "alignment": "between types I and II, as the two conduction edges are nearly level"}, "standard_errors": {}, "definitions": {"valence_offset_eV": "The film's valence edge less the substrate's.", "conduction_offset_eV": "The film's conduction edge less the substrate's.", "work_of_separation_J_per_m2": "The energy to part the interface into two relaxed slabs, with the film still strained.", "shortest_distance_across_A": "The shortest distance between an atom of the substrate and one of the film.", "interface_dipole_eV": "How far joining raises the film's levels against the substrate's, from where a common vacuum level puts them."}, "search": ["the learned potential PET-MAD, with D3's dispersion, relaxed 32 placings, and has a work of separation of 1.64 J/m² for this one", "RuGa₂ ends, before relaxing and in one cell of its face, in RuGa₂, RuGa₂ at 2.2 Å", "SrZn₂P₂ ends, before relaxing and in one cell of its face, in Zn, P at 0.7 Å, Sr at 2.6 Å"], "other_endings": [], "bonding": "shortest distance across 2.48 Å (Zn–Ga, the film's atom first); contacts within 1.17 times their covalent radii and 0.7 Å of both atoms' shortest: Zn–Ga 10.4 per nm² at 2.48–2.82 Å, Zn–Ru 6.9 per nm² at 2.57–2.93 Å, P–Ru 3.5 per nm² at 2.59–2.65 Å", "structure": {"cell_A": [[7.063, 4.082, 0.0], [-7.07, 4.082, 0.0], [0.0, 0.0, 64.0]], "symbols": "Ru Ga Ga Ru Ga Ga Ru Ga Ga Ru Ga Ga Ru Ga Ga Ru Ga Ga Ru Ga Ga Ru Ga Ga Ru Ga Ga Ru Ga Ga Ru Ga Ga Ru Ga Ga Ru Ga Ga Ru Ga Ga Ru Ga Ga Ru Ga Ga Ru Ga Ga Ru Ga Ga Ru Ga Ga Ru Ga Ga Ru Ga Ga Ru Ga Ga Ru Ga Ga Ru Ga Ga Ru Ga Ga Ru Ga Ga Ru Ga Ga Ru Ga Ga Ru Ga Ga Ru Ga Ga Ru Ga Ga Ru Ga Ga Ru Ga Ga Zn P Sr P Zn Zn P Sr P Zn Zn P Sr P Zn Zn P Sr P Zn Zn P Sr P Zn Zn P Sr P Zn Zn P Sr P Zn Zn P Sr P Zn Zn P Sr P Zn Zn P Sr P Zn Zn P Sr P Zn Zn P Sr P Zn Zn P Sr P Zn Zn P Sr P Zn Zn P Sr P Zn Zn P Sr P Zn", "substrate_atoms": 99, "positions_from_the_learned_potential_A": [[-1.19, 6.12, 7.15], [1.21, 4.74, 6.93], [1.13, 7.5, 6.93], [-2.36, 4.08, 9.28], [-0.01, 5.42, 9.2], [-4.72, 2.75, 9.2], [-0.0, 4.08, 11.42], [0.02, 6.8, 11.39], [2.33, 5.44, 11.39], [1.17, 6.12, 13.56], [-3.55, 3.39, 13.56], [-1.16, 4.77, 13.56], [-1.18, 6.12, 15.72], [1.19, 4.77, 15.72], [1.15, 7.47, 15.72], [-2.36, 4.08, 17.89], [-0.02, 5.43, 17.89], [-4.7, 2.73, 17.89], [-0.0, 4.08, 20.06], [0.01, 6.81, 20.06], [2.33, 5.43, 20.06], [1.17, 6.12, 22.23], [-3.55, 3.39, 22.23], [-1.16, 4.77, 22.23], [-1.18, 6.13, 24.36], [1.2, 4.78, 24.39], [1.17, 7.47, 24.39], [-2.32, 4.08, 26.51], [-0.03, 5.41, 26.55], [2.38, 6.78, 26.56], [-0.04, 4.08, 28.81], [0.03, 6.85, 28.66], [2.39, 5.42, 28.88], [1.17, 2.04, 7.15], [-3.5, 4.74, 6.93], [3.49, 3.42, 6.93], [-0.01, 8.16, 9.28], [-4.72, 5.42, 9.2], [4.7, 2.75, 9.2], [-4.72, 4.08, 11.42], [2.38, 2.72, 11.39], [-2.38, 5.44, 11.39], [3.53, 2.04, 13.56], [5.87, 3.39, 13.56], [1.19, 0.69, 13.56], [1.18, 2.04, 15.72], [-3.52, 4.77, 15.72], [3.51, 3.39, 15.72], [0.0, 0.0, 17.89], [2.34, 1.35, 17.89], [4.73, 2.73, 17.89], [-4.71, 4.08, 20.06], [2.37, 2.73, 20.06], [-2.38, 5.43, 20.06], [3.53, 2.04, 22.23], [5.87, 3.39, 22.23], [1.19, 0.69, 22.23], [1.18, 2.04, 24.37], [-3.52, 4.78, 24.4], [3.5, 3.39, 24.39], [0.0, 0.0, 26.51], [2.34, 1.4, 26.56], [-2.33, 6.82, 26.54], [-4.67, 4.08, 28.59], [2.37, 2.76, 28.88], [-2.4, 5.45, 28.73], [3.52, 6.12, 7.15], [5.92, 4.74, 6.93], [-1.22, 3.42, 6.93], [2.35, 4.08, 9.28], [4.7, 5.42, 9.2], [-0.01, 2.75, 9.2], [4.71, 4.08, 11.42], [-2.34, 2.72, 11.39], [-0.02, 1.36, 11.39], [-1.18, 2.04, 13.56], [1.16, 3.39, 13.56], [3.55, 4.77, 13.56], [-3.53, 2.04, 15.72], [-1.16, 0.69, 15.72], [-1.2, 3.39, 15.72], [2.35, 4.08, 17.89], [4.69, 5.43, 17.89], [0.02, 2.73, 17.89], [4.71, 4.08, 20.06], [-2.34, 2.73, 20.06], [-0.02, 1.35, 20.06], [-1.18, 2.04, 22.23], [1.16, 3.39, 22.23], [3.55, 4.77, 22.23], [3.52, 6.12, 24.37], [-1.16, 0.69, 24.38], [-1.2, 3.39, 24.37], [2.33, 4.08, 26.56], [4.69, 5.44, 26.54], [0.01, 2.76, 26.55], [4.74, 4.09, 28.67], [-2.37, 2.74, 28.73], [0.03, 1.32, 28.66], [-0.93, 4.1, 57.07], [0.24, 6.15, 56.73], [-2.11, 6.15, 54.67], [-0.93, 4.11, 52.74], [0.25, 6.15, 52.07], [-0.93, 4.11, 50.23], [0.25, 6.15, 49.57], [-2.11, 6.15, 47.62], [-0.93, 4.11, 45.67], [0.25, 6.15, 45.0], [-0.93, 4.11, 43.16], [0.25, 6.15, 42.49], [-2.11, 6.15, 40.54], [-0.93, 4.11, 38.59], [0.25, 6.15, 37.93], [-0.93, 4.11, 36.09], [0.24, 6.15, 35.43], [-2.08, 6.13, 33.44], [-0.98, 4.1, 31.22], [0.4, 6.01, 30.94], [2.6, 6.15, 57.07], [-3.29, 4.1, 56.73], [-5.64, 4.11, 54.67], [2.6, 6.15, 52.74], [-3.28, 4.11, 52.07], [2.6, 6.15, 50.23], [-3.28, 4.11, 49.57], [-5.64, 4.11, 47.62], [2.6, 6.15, 45.67], [-3.28, 4.11, 45.0], [2.6, 6.15, 43.16], [-3.28, 4.11, 42.49], [-5.64, 4.11, 40.54], [2.6, 6.15, 38.59], [-3.28, 4.11, 37.93], [2.6, 6.15, 36.09], [-3.28, 4.11, 35.4], [-5.68, 4.1, 33.52], [2.6, 6.14, 31.76], [-3.48, 4.1, 30.91], [2.6, 2.06, 57.07], [3.78, 4.1, 56.73], [1.43, 4.11, 54.67], [2.61, 2.06, 52.74], [3.78, 4.11, 52.07], [2.61, 2.06, 50.23], [3.78, 4.11, 49.57], [1.43, 4.11, 47.62], [2.61, 2.06, 45.67], [3.78, 4.11, 45.0], [2.61, 2.06, 43.16], [3.78, 4.11, 42.49], [1.43, 4.11, 40.54], [2.61, 2.06, 38.59], [3.78, 4.11, 37.93], [2.61, 2.06, 36.09], [3.8, 4.1, 35.42], [1.42, 4.1, 33.56], [2.6, 2.06, 31.77], [3.63, 4.1, 30.98], [6.13, 4.1, 57.07], [0.25, 2.06, 56.73], [-2.11, 2.06, 54.67], [6.14, 4.11, 52.74], [0.25, 2.06, 52.07], [6.14, 4.11, 50.23], [0.25, 2.06, 49.57], [-2.1, 2.06, 47.62], [6.14, 4.11, 45.67], [0.25, 2.06, 45.0], [6.14, 4.11, 43.16], [0.25, 2.06, 42.49], [-2.1, 2.06, 40.54], [6.14, 4.11, 38.59], [0.25, 2.06, 37.93], [6.14, 4.11, 36.09], [0.24, 2.06, 35.43], [-2.08, 2.07, 33.44], [6.09, 4.1, 30.89], [0.4, 2.18, 30.95]], "relaxed_positions_A": [[-1.19, 6.12, 7.15], [1.21, 4.74, 6.93], [1.13, 7.5, 6.93], [-2.36, 4.08, 9.28], [-0.01, 5.42, 9.2], [-4.72, 2.75, 9.2], [-0.0, 4.08, 11.42], [0.02, 6.8, 11.39], [2.33, 5.44, 11.39], [1.17, 6.12, 13.56], [-3.55, 3.39, 13.56], [-1.16, 4.77, 13.56], [-1.18, 6.12, 15.72], [1.19, 4.77, 15.72], [1.15, 7.47, 15.72], [-2.36, 4.08, 17.89], [-0.02, 5.43, 17.89], [-4.7, 2.73, 17.89], [-0.0, 4.08, 20.06], [0.01, 6.81, 20.06], [2.33, 5.43, 20.06], [1.17, 6.12, 22.23], [-3.55, 3.39, 22.23], [-1.16, 4.77, 22.23], [-1.18, 6.12, 24.39], [1.2, 4.77, 24.4], [1.17, 7.47, 24.39], [-2.34, 4.08, 26.53], [-0.04, 5.39, 26.56], [2.35, 6.77, 26.58], [-0.06, 4.09, 28.83], [-0.01, 6.84, 28.67], [2.38, 5.39, 28.89], [1.17, 2.04, 7.15], [-3.5, 4.74, 6.93], [3.49, 3.42, 6.93], [-0.01, 8.16, 9.28], [-4.72, 5.42, 9.2], [4.7, 2.75, 9.2], [-4.72, 4.08, 11.42], [2.38, 2.72, 11.39], [-2.38, 5.44, 11.39], [3.53, 2.04, 13.56], [5.87, 3.39, 13.56], [1.19, 0.69, 13.56], [1.18, 2.04, 15.72], [-3.52, 4.77, 15.72], [3.51, 3.39, 15.72], [0.0, 0.0, 17.89], [2.34, 1.35, 17.89], [4.73, 2.73, 17.89], [-4.71, 4.08, 20.06], [2.37, 2.73, 20.06], [-2.38, 5.43, 20.06], [3.53, 2.04, 22.23], [5.87, 3.39, 22.23], [1.19, 0.69, 22.23], [1.18, 2.04, 24.4], [-3.53, 4.78, 24.4], [3.5, 3.4, 24.4], [-0.0, 0.0, 26.53], [2.33, 1.38, 26.58], [-2.34, 6.82, 26.55], [-4.69, 4.08, 28.64], [2.36, 2.76, 28.91], [-2.42, 5.42, 28.74], [3.52, 6.12, 7.15], [5.92, 4.74, 6.93], [-1.22, 3.42, 6.93], [2.35, 4.08, 9.28], [4.7, 5.42, 9.2], [-0.01, 2.75, 9.2], [4.71, 4.08, 11.42], [-2.34, 2.72, 11.39], [-0.02, 1.36, 11.39], [-1.18, 2.04, 13.56], [1.16, 3.39, 13.56], [3.55, 4.77, 13.56], [-3.53, 2.04, 15.72], [-1.16, 0.69, 15.72], [-1.2, 3.39, 15.72], [2.35, 4.08, 17.89], [4.69, 5.43, 17.89], [0.02, 2.73, 17.89], [4.71, 4.08, 20.06], [-2.34, 2.73, 20.06], [-0.02, 1.35, 20.06], [-1.18, 2.04, 22.23], [1.16, 3.39, 22.23], [3.55, 4.77, 22.23], [3.52, 6.12, 24.39], [-1.16, 0.69, 24.38], [-1.2, 3.39, 24.38], [2.33, 4.07, 26.6], [4.69, 5.43, 26.55], [0.01, 2.76, 26.56], [4.74, 4.09, 28.7], [-2.4, 2.75, 28.74], [-0.01, 1.32, 28.68], [-0.92, 4.1, 57.12], [0.26, 6.14, 56.78], [-2.1, 6.15, 54.72], [-0.91, 4.1, 52.78], [0.26, 6.15, 52.12], [-0.91, 4.1, 50.28], [0.26, 6.15, 49.61], [-2.09, 6.15, 47.67], [-0.91, 4.1, 45.72], [0.26, 6.15, 45.05], [-0.91, 4.1, 43.21], [0.26, 6.15, 42.54], [-2.09, 6.15, 40.59], [-0.91, 4.1, 38.64], [0.26, 6.15, 37.98], [-0.91, 4.1, 36.14], [0.25, 6.15, 35.48], [-2.06, 6.13, 33.48], [-0.94, 4.1, 31.26], [0.42, 6.02, 30.97], [2.61, 6.14, 57.12], [-3.27, 4.1, 56.78], [-5.63, 4.1, 54.72], [2.62, 6.15, 52.78], [-3.27, 4.1, 52.12], [2.62, 6.15, 50.28], [-3.27, 4.1, 49.61], [-5.62, 4.1, 47.67], [2.62, 6.15, 45.72], [-3.27, 4.1, 45.05], [2.62, 6.15, 43.21], [-3.27, 4.1, 42.54], [-5.62, 4.1, 40.59], [2.62, 6.15, 38.64], [-3.27, 4.1, 37.98], [2.62, 6.15, 36.14], [-3.26, 4.1, 35.45], [-5.66, 4.1, 33.55], [2.62, 6.14, 31.8], [-3.44, 4.11, 30.95], [2.62, 2.06, 57.12], [3.79, 4.1, 56.78], [1.44, 4.1, 54.72], [2.62, 2.06, 52.78], [3.8, 4.1, 52.12], [2.62, 2.06, 50.28], [3.8, 4.1, 49.61], [1.44, 4.1, 47.67], [2.62, 2.06, 45.72], [3.8, 4.1, 45.05], [2.62, 2.06, 43.21], [3.8, 4.1, 42.54], [1.44, 4.1, 40.59], [2.62, 2.06, 38.64], [3.8, 4.1, 37.98], [2.62, 2.06, 36.14], [3.82, 4.1, 35.47], [1.43, 4.11, 33.61], [2.62, 2.07, 31.82], [3.64, 4.1, 31.03], [6.15, 4.1, 57.12], [0.26, 2.06, 56.78], [-2.09, 2.06, 54.72], [6.15, 4.1, 52.78], [0.27, 2.06, 52.12], [6.15, 4.1, 50.28], [0.27, 2.06, 49.61], [-2.09, 2.06, 47.67], [6.15, 4.1, 45.72], [0.27, 2.06, 45.05], [6.15, 4.1, 43.21], [0.27, 2.06, 42.54], [-2.09, 2.06, 40.59], [6.15, 4.1, 38.64], [0.27, 2.06, 37.98], [6.15, 4.1, 36.14], [0.26, 2.06, 35.48], [-2.06, 2.08, 33.48], [6.09, 4.1, 30.98], [0.42, 2.18, 30.98]], "largest_force_eV_per_A": 0.028}, "notes_on_the_results": {"warnings": ["The slab of RuGa₂ carries a field, by which its levels are put 0.14 eV lower at the interface than in its middle. The values are less sure for that.", "Alone, the slab of RuGa₂ has states deep in its gap, as a face that isn't fully reconstructed does. Its bare levels, the dipole and the work may therefore be far from a real surface's, and so may the line-up where the crystals hardly bond."]}, "run_times": ["structure search with the learned potential PET-MAD and D3 (179 atoms): 234 s on 16 vCPUs (AMD EPYC).", "r²SCAN+rVV10 potentials and edges of a bulk crystal in our DFT code, 2 runs (5 to 6 atoms): 5 s each on 16 vCPUs (AMD EPYC).", "HSE06 band edges of a bulk crystal in our DFT code, 2 runs (5 to 6 atoms): 10 to 21 s each on 16 vCPUs (AMD EPYC, Intel Xeon).", "r²SCAN+rVV10 relaxation of a slab in our DFT code, 3 runs (80 to 179 atoms): 60 to 1,445 s each on 16 vCPUs (Intel Xeon).", "r²SCAN+rVV10 single point of a slab in our DFT code (179 atoms): 423 s on 60 vCPUs (Intel Xeon).", "r²SCAN+rVV10 single point of a slab in our DFT code, 2 runs (80 to 99 atoms): 163 to 238 s each on 16 vCPUs (AMD EPYC, Intel Xeon)."]}